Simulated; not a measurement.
{"material": "Pbam Y₄C₅(010) on P2₁/m ZrSe₃(001)", "family": "metals on semiconductors and insulators", "design": {"substrate": "ZrSe3", "film": "Y4C5", "fit": 1}, "method": "One abrupt interface between two stoichiometric slabs in vacuum, at 0 K, with the film strained to the substrate. Indices are on the axes of each space group's standard setting. Each crystal was relaxed beforehand in r²SCAN+rVV10 in VASP. The learned potential PET-MAD ranked its faces and endings, and with D3 chose the arrangement, and but for magnetic metals and some other magnets set the film's thinning and inner displacements and each slab's far face, which DFT holds as they are. r²SCAN+rVV10 in our DFT code (PAW, 480 eV, dipole correction) relaxed up to 6 Å on each side of the interface, and the same atoms of each slab alone, for up to three pairs of endings. The values are those of the pair with the highest work of separation less the cost of its two cuts, which is the potential's less what the bare slabs gain in DFT. Band edges are those of the unstrained bulk crystals in HSE06, plus any spin–orbit shift from r²SCAN in VASP, lined up by the atoms' potentials in each slab's middle, and followed to the interface along any field there.", "check_against_measurements": {"summary": "The barriers were compared with published measurements on 249 pairs, whatever face was measured and with a pair's two barriers related by its measured gap, and were 0.45 eV off for electrons and 0.53 for holes (root mean square), with the largest misses on wide gaps. Their differences between two substrates under one metal beat predicting none, though for electrons only narrowly without the gaps of over 5 eV, but those between two metals on one substrate didn't: they were 0.44 eV off against 0.38, though 70% of those measured at 0.2 eV or more had the right sign. The works were compared with those of 62 pairs, mostly from liquid drops on ceramics or glass and then raised by 28% (the median by which the solid metals' calculated surface energies exceed their liquids' measured surface tensions), and were 0.76 J/m² too high on average, most of all on nitrides, SiC and diamond, and their differences were worse than predicting none (1.04 against 0.54 J/m²). The dipole is unchecked. Where two metals' barriers were calculated to differ by 0.65 eV or more, the measured difference was typically a third of that, so a ranking of metals is the calculation's, and may not hold in real contacts. The 25 electron barriers that were calculated at 0.6 eV or less, with 1.5 eV or more for holes, were 0.5 eV too low on average. About a fifth of the library was added after this comparison: most of its magnets, ordered alloys and semimetals, every crystal of over 24 atoms, and those with Pr, Nd or a noble gas. Eleven electron barriers with those metals, seven of them Cr's, were then 0.77 eV off, or 0.43 without Cr on BN, which was 2.2 eV too low. Three more were stopped unfinished.", "properties": {"electron barrier": {"bar": "missed, with an error in a change of substrate of 0.63 eV, against a bar of 0.40 and 1.31 for predicting no change", "least_change_taken_as_resolved": "0.65 eV"}, "hole barrier": {"bar": "missed, with an error in a change of substrate of 0.80 eV, against a bar of 0.40 and 1.71 for predicting no change", "least_change_taken_as_resolved": "0.8 eV"}}, "failed": {"a barrier's change between two metals on one substrate": "an error of 0.44 eV, against a bar of 0.40 and 0.38 for predicting no change", "work of separation": "an error in a change of 1.04 J/m², against a bar of 0.45 and 0.54 for predicting no change"}}, "known_limit": "Against measurements of liquid metals on crystals with a gap, this method's works of separation did worse than predicting no change. They are those of ideal, clean faces, and can be many times the measured ones, above all on diamond, SiC and nitrides.", "warnings": ["Nothing tests how far the two crystals would react in time, or whether this interface could be grown. Other faces, endings or oxygen contents can give very different values."], "caution": "Some of these results are doubtful; see the notes after them.", "substrate": {"formula": "ZrSe3", "space_group": "P2_1/m", "lattice_lengths_A": [5.418, 3.761, 9.544], "face": "(001)", "cells_in_the_ending": 1, "outer_planes_before_relaxing": "Se₂, Zr at 1.7 Å, Se at 2.6 Å", "on_the_relaxed_bare_face": "each element's outermost atom lies at a depth of 0.0 Å for Se and 1.6 Å for Zr", "hse06_gap_eV": 0.95, "r2scan_rvv10_gap_without_spin_orbit_coupling_eV": 0.56, "spin_orbit_coupling_included": true, "bare_ionisation_energy_eV": 5.7, "bare_electron_affinity_eV": 4.75}, "film": {"formula": "Y4C5", "space_group": "Pbam", "lattice_lengths_A": [6.567, 11.939, 3.661], "face": "(010)", "cells_in_the_ending": 1, "outer_planes_before_relaxing": "Y, C at 0.5 Å, Y at 1.0 Å, C at 2.4 Å", "on_the_relaxed_bare_face": "each element's outermost atom lies at a depth of 0.0 Å for Y and 0.5 Å for C", "note": "The lattice lengths are the unstrained crystal's, and the bare levels the strained film's.", "bare_work_function_eV": 3.16}, "fit": "5 cells of Y₄C₅(010) on 6 of ZrSe₃(001), with [100] along [1-10], in 122.3 Å² and 234 atoms; the film is strained by +1.8% and −0.1% in the plane and −0.2% along its normal", "values": {"electron_barrier_eV": 0.07, "hole_barrier_eV": 0.88, "work_of_separation_J_per_m2": 1.9, "shortest_distance_across_A": 2.77, "interface_dipole_eV": -1.65}, "standard_errors": {"electron_barrier_eV": 0.2, "hole_barrier_eV": 0.2, "interface_dipole_eV": 0.2}, "definitions": {"electron_barrier_eV": "The substrate's conduction edge less the Fermi level.", "hole_barrier_eV": "The Fermi level less the substrate's valence edge.", "work_of_separation_J_per_m2": "The energy to part the interface into two relaxed slabs, with the film still strained.", "shortest_distance_across_A": "The shortest distance between an atom of the substrate and one of the film.", "interface_dipole_eV": "How far joining raises the film's levels against the substrate's, from where a common vacuum level puts them.", "standard_errors": "Rough allowances for tied endings, a field in a slab, charge in r²SCAN's bands or a semimetal's gap on the k-mesh. They aren't statistical, and leave out the method's own error."}, "search": ["the learned potential PET-MAD, with D3's dispersion, relaxed 32 placings of 2 pairs of endings, and has a work of separation of 1.92 J/m² for this one", "ZrSe₃ ends, before relaxing and in one cell of its face, in Se₂, Zr at 1.7 Å, Se at 2.6 Å", "Y₄C₅ ends, before relaxing and in one cell of its face, in Y, C at 0.5 Å, Y at 1.0 Å, C at 2.4 Å"], "other_endings": ["in the same DFT with Y₄C₅ ending in C, Y at 0.5 Å, C at 0.9 Å, C at 1.3 Å, which ranks 0.18 J/m² behind: electron barrier 0.13 eV, hole barrier 0.81 eV, dipole −2.16 eV and work of separation 1.62 J/m², with a bare work function of 2.72 eV for Y₄C₅ and Y–Se nearest across (its joined cell's furthest atom, of Y, moved 1.31 Å; less sure, for charge in r²SCAN's own bands and a rearranged joined cell)"], "bonding": "shortest distance across 2.77 Å (Y–Se, the film's atom first); contacts within 1.17 times their covalent radii and 0.7 Å of both atoms' shortest: Y–Se 16.4 per nm² at 2.77–3.48 Å", "structure": {"cell_A": [[3.761, 5.418, 0.0], [-15.044, 10.835, 0.0], [0.0, 0.0, 51.84]], "symbols": "Se Se Zr Se Se Zr Se Se Se Se Zr Se Se Zr Se Se Se Se Zr Se Se Zr Se Se Se Se Zr Se Se Zr Se Se Se Se Zr Se Se Zr Se Se Se Se Zr Se Se Zr Se Se Se Se Zr Se Se Zr Se Se Se Se Zr Se Se Zr Se Se Se Se Zr Se Se Zr Se Se Se Se Zr Se Se Zr Se Se Se Se Zr Se Se Zr Se Se Se Se Zr Se Se Zr Se Se Se Se Zr Se Se Zr Se Se Se Se Zr Se Se Zr Se Se Se Se Zr Se Se Zr Se Se Se Se Zr Se Se Zr Se Se Se Se Zr Se Se Zr Se Se Se Se Zr Se Se Zr Se Se C Y C C Y C Y C Y C Y C C Y C Y C Y C Y C C Y C Y C Y C Y C C Y C Y C Y C Y C C Y C Y C Y C Y C C Y C Y C Y C Y C C Y C Y C Y C Y C C Y C Y C Y C Y C C Y C Y C Y C Y C C Y C Y C Y", "substrate_atoms": 144, "positions_from_the_learned_potential_A": [[-14.1, 10.65, 6.77], [-10.35, 12.99, 6.8], [-8.47, 11.81, 8.42], [-12.22, 9.11, 9.4], [-10.34, 11.81, 10.4], [-10.34, 14.52, 11.38], [-8.46, 13.33, 12.99], [-12.22, 10.26, 13.05], [-10.34, 11.89, 16.23], [-10.34, 14.25, 16.28], [-8.46, 13.05, 17.89], [-12.22, 10.34, 18.86], [-10.34, 13.04, 19.88], [-14.1, 10.34, 20.85], [-12.22, 9.14, 22.45], [-8.46, 11.5, 22.51], [-10.34, 13.13, 25.69], [-10.34, 15.48, 25.75], [-12.22, 8.86, 27.35], [-8.45, 11.56, 28.28], [-10.34, 14.33, 29.35], [-10.36, 11.62, 30.19], [-12.44, 9.79, 34.07], [-8.43, 12.86, 31.67], [-6.58, 10.65, 6.77], [-6.59, 7.57, 6.8], [-4.7, 6.4, 8.42], [-4.7, 9.11, 9.4], [-6.58, 6.4, 10.4], [-6.58, 9.11, 11.38], [-4.7, 7.91, 12.99], [-4.7, 10.26, 13.05], [-6.58, 6.47, 16.23], [-6.58, 8.83, 16.28], [-4.7, 7.63, 17.89], [-4.7, 10.34, 18.86], [-6.58, 7.63, 19.88], [-6.58, 10.34, 20.85], [-4.7, 9.14, 22.45], [-4.7, 6.08, 22.51], [-6.58, 7.71, 25.69], [-6.58, 10.06, 25.75], [-4.7, 8.86, 27.35], [-4.59, 6.14, 28.37], [-6.63, 8.82, 29.38], [-6.45, 6.11, 30.24], [-4.65, 10.63, 31.77], [-4.77, 7.44, 31.91], [-10.34, 10.65, 6.77], [-10.35, 7.57, 6.8], [-8.47, 6.4, 8.42], [-8.46, 9.11, 9.4], [-6.58, 11.81, 10.4], [-10.34, 9.11, 11.38], [-8.46, 7.91, 12.99], [-8.46, 10.26, 13.05], [-6.58, 11.89, 16.23], [-10.34, 8.83, 16.28], [-8.46, 7.63, 17.89], [-8.46, 10.34, 18.86], [-10.34, 7.63, 19.88], [-10.34, 10.34, 20.85], [-8.46, 9.14, 22.45], [-4.7, 11.5, 22.51], [-10.34, 7.71, 25.69], [-10.34, 10.06, 25.75], [-8.46, 8.86, 27.35], [-8.44, 6.16, 28.35], [-10.33, 8.86, 29.4], [-6.61, 11.51, 30.21], [-8.62, 10.52, 32.04], [-9.13, 7.79, 33.82], [-6.58, 5.23, 6.77], [-2.83, 7.57, 6.8], [-0.94, 6.4, 8.42], [-4.7, 3.69, 9.4], [-2.82, 6.4, 10.4], [-2.82, 9.11, 11.38], [-0.94, 7.91, 12.99], [-4.7, 4.84, 13.05], [-2.82, 6.47, 16.23], [-2.82, 8.83, 16.28], [-0.94, 7.63, 17.89], [-4.7, 4.92, 18.86], [-2.82, 7.63, 19.88], [-6.58, 4.92, 20.85], [-4.7, 3.72, 22.45], [-0.94, 6.08, 22.51], [-2.82, 7.71, 25.69], [-2.82, 10.06, 25.75], [-4.7, 3.45, 27.35], [-0.95, 6.16, 28.41], [-2.8, 8.85, 29.35], [-2.76, 6.14, 30.45], [-4.7, 5.0, 32.21], [-0.85, 7.55, 31.97], [0.94, 5.23, 6.77], [0.93, 2.16, 6.8], [-12.23, 11.81, 8.42], [-12.22, 14.52, 9.4], [-14.11, 11.81, 10.4], [0.94, 3.69, 11.38], [-12.22, 13.33, 12.99], [2.82, 4.84, 13.05], [-14.1, 11.89, 16.23], [0.94, 3.41, 16.28], [-12.22, 13.05, 17.89], [2.82, 4.92, 18.86], [0.94, 2.21, 19.88], [0.94, 4.92, 20.85], [-12.22, 14.56, 22.45], [-12.22, 11.5, 22.51], [0.94, 2.29, 25.69], [0.94, 4.64, 25.75], [-12.22, 14.28, 27.35], [-12.29, 11.57, 28.34], [0.95, 3.46, 29.33], [-14.2, 11.71, 30.28], [2.8, 4.88, 31.84], [-12.2, 12.24, 31.95], [-2.82, 5.23, 6.77], [-2.83, 2.16, 6.8], [-0.94, 0.98, 8.42], [-0.94, 3.69, 9.4], [0.94, 6.4, 10.4], [-2.82, 3.69, 11.38], [-0.94, 2.49, 12.99], [-0.94, 4.84, 13.05], [0.94, 6.47, 16.23], [-2.82, 3.41, 16.28], [-0.94, 2.21, 17.89], [-0.94, 4.92, 18.86], [-2.82, 2.21, 19.88], [-2.82, 4.92, 20.85], [-0.94, 3.72, 22.45], [2.82, 6.08, 22.51], [-2.82, 2.29, 25.69], [-2.82, 4.64, 25.75], [-0.94, 3.45, 27.35], [-1.0, 0.77, 28.35], [-2.82, 3.47, 29.35], [0.92, 6.2, 30.36], [-0.9, 4.67, 31.97], [-0.92, 2.19, 32.08], [-4.12, 5.37, 45.07], [-1.73, 5.5, 44.46], [-2.29, 7.95, 43.87], [-4.16, 5.23, 43.78], [-3.6, 2.79, 43.41], [-2.68, 7.35, 42.76], [-3.86, 5.6, 41.42], [-3.33, 3.16, 41.01], [-1.99, 8.39, 40.47], [-3.27, 6.44, 39.09], [-2.88, 3.8, 38.61], [-1.55, 8.95, 38.13], [-3.45, 6.21, 37.79], [-0.99, 6.51, 37.38], [-5.14, 3.74, 36.82], [-3.84, 5.76, 35.49], [-1.47, 5.97, 35.18], [-2.07, 8.19, 34.49], [-7.13, 7.54, 45.07], [-4.74, 7.67, 44.46], [-5.3, 10.11, 43.87], [-7.17, 7.4, 43.78], [-6.61, 4.95, 43.41], [-5.69, 9.52, 42.76], [-6.87, 7.77, 41.42], [-6.34, 5.33, 41.01], [-4.99, 10.56, 40.47], [-6.31, 8.58, 39.12], [-5.88, 5.95, 38.63], [-4.56, 11.1, 38.18], [-6.47, 8.38, 37.82], [-4.0, 8.65, 37.45], [-8.09, 5.93, 36.91], [-6.85, 7.95, 35.52], [-4.33, 8.12, 35.23], [-5.08, 10.48, 34.6], [-10.14, 9.71, 45.07], [-7.74, 9.84, 44.46], [-8.31, 12.28, 43.87], [-10.17, 9.56, 43.78], [-9.62, 7.12, 43.41], [-8.7, 11.68, 42.76], [-9.88, 9.94, 41.42], [-9.35, 7.5, 41.01], [-8.0, 12.73, 40.47], [-9.33, 10.78, 39.09], [-8.9, 8.1, 38.62], [-7.61, 13.28, 38.21], [-9.51, 10.54, 37.81], [-7.03, 10.82, 37.51], [-11.17, 8.06, 36.93], [-9.92, 9.99, 35.48], [-7.28, 10.31, 35.32], [-8.05, 12.5, 34.56], [-13.15, 11.88, 45.07], [-10.75, 12.01, 44.46], [-11.32, 14.45, 43.87], [-13.18, 11.73, 43.78], [-12.63, 9.29, 43.41], [-11.71, 13.85, 42.76], [-12.89, 12.11, 41.42], [-12.36, 9.66, 41.01], [-11.01, 14.9, 40.47], [-12.35, 12.92, 39.11], [-11.93, 10.3, 38.63], [-10.64, 15.45, 38.21], [-12.51, 12.77, 37.81], [-10.06, 13.02, 37.37], [-14.13, 10.52, 37.03], [-12.94, 12.08, 35.54], [-10.48, 12.36, 35.24], [-11.25, 14.22, 33.99], [-1.11, 3.21, 45.07], [1.28, 3.34, 44.46], [0.72, 5.78, 43.87], [-1.15, 3.06, 43.78], [-0.6, 0.62, 43.41], [0.32, 5.18, 42.76], [-0.85, 3.44, 41.42], [-0.32, 1.0, 41.01], [1.02, 6.23, 40.47], [-0.3, 4.25, 39.06], [0.12, 1.67, 38.64], [1.44, 6.78, 38.12], [-0.42, 4.07, 37.76], [2.01, 4.38, 37.22], [-2.04, 1.76, 36.88], [-0.87, 3.54, 35.47], [1.49, 3.76, 35.04], [0.79, 5.83, 34.02]], "relaxed_positions_A": [[-14.1, 10.65, 6.77], [-10.35, 12.99, 6.8], [-8.47, 11.81, 8.42], [-12.22, 9.11, 9.4], [-10.34, 11.81, 10.4], [-10.34, 14.52, 11.38], [-8.46, 13.33, 12.99], [-12.22, 10.26, 13.05], [-10.34, 11.89, 16.23], [-10.34, 14.25, 16.28], [-8.46, 13.05, 17.89], [-12.22, 10.34, 18.86], [-10.34, 13.04, 19.88], [-14.1, 10.34, 20.85], [-12.22, 9.14, 22.45], [-8.46, 11.5, 22.51], [-10.34, 13.13, 25.69], [-10.34, 15.48, 25.75], [-12.22, 8.86, 27.35], [-8.46, 11.56, 28.25], [-10.34, 14.33, 29.36], [-10.37, 11.62, 30.19], [-12.41, 9.81, 34.04], [-8.4, 12.84, 31.66], [-6.58, 10.65, 6.77], [-6.59, 7.57, 6.8], [-4.7, 6.4, 8.42], [-4.7, 9.11, 9.4], [-6.58, 6.4, 10.4], [-6.58, 9.11, 11.38], [-4.7, 7.91, 12.99], [-4.7, 10.26, 13.05], [-6.58, 6.47, 16.23], [-6.58, 8.83, 16.28], [-4.7, 7.63, 17.89], [-4.7, 10.34, 18.86], [-6.58, 7.63, 19.88], [-6.58, 10.34, 20.85], [-4.7, 9.14, 22.45], [-4.7, 6.08, 22.51], [-6.58, 7.71, 25.69], [-6.58, 10.06, 25.75], [-4.7, 8.86, 27.35], [-4.6, 6.13, 28.35], [-6.63, 8.81, 29.37], [-6.45, 6.08, 30.24], [-4.68, 10.66, 31.77], [-4.79, 7.41, 31.91], [-10.34, 10.65, 6.77], [-10.35, 7.57, 6.8], [-8.47, 6.4, 8.42], [-8.46, 9.11, 9.4], [-6.58, 11.81, 10.4], [-10.34, 9.11, 11.38], [-8.46, 7.91, 12.99], [-8.46, 10.26, 13.05], [-6.58, 11.89, 16.23], [-10.34, 8.83, 16.28], [-8.46, 7.63, 17.89], [-8.46, 10.34, 18.86], [-10.34, 7.63, 19.88], [-10.34, 10.34, 20.85], [-8.46, 9.14, 22.45], [-4.7, 11.5, 22.51], [-10.34, 7.71, 25.69], [-10.34, 10.06, 25.75], [-8.46, 8.86, 27.35], [-8.43, 6.16, 28.33], [-10.33, 8.86, 29.4], [-6.62, 11.48, 30.18], [-8.66, 10.49, 32.05], [-9.08, 7.84, 33.79], [-6.58, 5.23, 6.77], [-2.83, 7.57, 6.8], [-0.94, 6.4, 8.42], [-4.7, 3.69, 9.4], [-2.82, 6.4, 10.4], [-2.82, 9.11, 11.38], [-0.94, 7.91, 12.99], [-4.7, 4.84, 13.05], [-2.82, 6.47, 16.23], [-2.82, 8.83, 16.28], [-0.94, 7.63, 17.89], [-4.7, 4.92, 18.86], [-2.82, 7.63, 19.88], [-6.58, 4.92, 20.85], [-4.7, 3.72, 22.45], [-0.94, 6.08, 22.51], [-2.82, 7.71, 25.69], [-2.82, 10.06, 25.75], [-4.7, 3.45, 27.35], [-0.96, 6.16, 28.38], [-2.8, 8.84, 29.36], [-2.75, 6.12, 30.43], [-4.69, 4.96, 32.21], [-0.87, 7.54, 31.97], [0.94, 5.23, 6.77], [0.93, 2.16, 6.8], [-12.23, 11.81, 8.42], [-12.22, 14.52, 9.4], [-14.11, 11.81, 10.4], [0.94, 3.69, 11.38], [-12.22, 13.33, 12.99], [2.82, 4.84, 13.05], [-14.1, 11.89, 16.23], [0.94, 3.41, 16.28], [-12.22, 13.05, 17.89], [2.82, 4.92, 18.86], [0.94, 2.21, 19.88], [0.94, 4.92, 20.85], [-12.22, 14.56, 22.45], [-12.22, 11.5, 22.51], [0.94, 2.29, 25.69], [0.94, 4.64, 25.75], [-12.22, 14.28, 27.35], [-12.28, 11.57, 28.32], [0.94, 3.46, 29.34], [-14.23, 11.7, 30.27], [2.8, 4.88, 31.82], [-12.22, 12.25, 31.93], [-2.82, 5.23, 6.77], [-2.83, 2.16, 6.8], [-0.94, 0.98, 8.42], [-0.94, 3.69, 9.4], [0.94, 6.4, 10.4], [-2.82, 3.69, 11.38], [-0.94, 2.49, 12.99], [-0.94, 4.84, 13.05], [0.94, 6.47, 16.23], [-2.82, 3.41, 16.28], [-0.94, 2.21, 17.89], [-0.94, 4.92, 18.86], [-2.82, 2.21, 19.88], [-2.82, 4.92, 20.85], [-0.94, 3.72, 22.45], [2.82, 6.08, 22.51], [-2.82, 2.29, 25.69], [-2.82, 4.64, 25.75], [-0.94, 3.45, 27.35], [-1.01, 0.77, 28.32], [-2.82, 3.46, 29.36], [0.91, 6.2, 30.36], [-0.91, 4.68, 31.97], [-0.95, 2.17, 32.09], [-4.14, 5.33, 45.09], [-1.75, 5.46, 44.48], [-2.32, 7.9, 43.89], [-4.18, 5.19, 43.8], [-3.63, 2.74, 43.43], [-2.71, 7.31, 42.77], [-3.88, 5.56, 41.44], [-3.35, 3.12, 41.03], [-2.01, 8.35, 40.49], [-3.36, 6.3, 39.11], [-2.89, 3.78, 38.64], [-1.57, 8.92, 38.09], [-3.43, 6.23, 37.79], [-0.99, 6.48, 37.39], [-5.05, 3.91, 36.85], [-3.82, 5.8, 35.47], [-1.41, 6.03, 35.17], [-2.03, 8.25, 34.5], [-7.15, 7.5, 45.09], [-4.76, 7.63, 44.48], [-5.33, 10.07, 43.89], [-7.19, 7.35, 43.8], [-6.64, 4.91, 43.43], [-5.72, 9.47, 42.77], [-6.89, 7.73, 41.44], [-6.36, 5.29, 41.03], [-5.02, 10.52, 40.49], [-6.39, 8.47, 39.15], [-5.89, 5.93, 38.65], [-4.58, 11.09, 38.16], [-6.46, 8.41, 37.82], [-4.03, 8.64, 37.47], [-8.07, 6.07, 36.93], [-6.83, 8.0, 35.51], [-4.29, 8.2, 35.23], [-5.04, 10.54, 34.6], [-10.16, 9.67, 45.09], [-7.77, 9.8, 44.48], [-8.33, 12.24, 43.89], [-10.2, 9.52, 43.8], [-9.65, 7.08, 43.43], [-8.73, 11.64, 42.77], [-9.9, 9.9, 41.44], [-9.37, 7.46, 41.03], [-8.03, 12.69, 40.49], [-9.41, 10.66, 39.12], [-8.91, 8.1, 38.69], [-7.62, 13.26, 38.19], [-9.5, 10.58, 37.81], [-7.07, 10.81, 37.51], [-11.1, 8.19, 36.96], [-9.9, 10.01, 35.49], [-7.23, 10.38, 35.31], [-8.03, 12.53, 34.52], [-13.17, 11.83, 45.09], [-10.78, 11.96, 44.48], [-11.34, 14.41, 43.89], [-13.21, 11.69, 43.8], [-12.65, 9.24, 43.43], [-11.73, 13.81, 42.77], [-12.91, 12.06, 41.44], [-12.38, 9.62, 41.03], [-11.04, 14.85, 40.49], [-12.39, 12.84, 39.15], [-11.93, 10.29, 38.69], [-10.64, 15.44, 38.19], [-12.49, 12.81, 37.83], [-10.08, 12.99, 37.38], [-14.09, 10.55, 37.04], [-12.93, 12.11, 35.54], [-10.44, 12.4, 35.23], [-11.23, 14.22, 33.96], [-1.13, 3.17, 45.09], [1.26, 3.3, 44.48], [0.69, 5.74, 43.89], [-1.17, 3.02, 43.8], [-0.62, 0.58, 43.43], [0.3, 5.14, 42.77], [-0.87, 3.4, 41.44], [-0.34, 0.96, 41.03], [1.0, 6.19, 40.49], [-0.35, 4.18, 39.11], [0.12, 1.66, 38.68], [1.45, 6.76, 38.08], [-0.38, 4.09, 37.79], [2.03, 4.37, 37.19], [-1.97, 1.82, 36.9], [-0.85, 3.58, 35.46], [1.54, 3.78, 35.01], [0.82, 5.87, 34.0]], "largest_force_eV_per_A": 0.065}, "notes_on_the_results": {"warnings": ["The Fermi level has reached r²SCAN's own conduction band, whose carriers hold it back, so the barriers are less sure. The edges are read just behind the relaxed atoms.", "The joined cell has rearranged, moving an atom of Se in ZrSe₃ by 2.2 Å, and another search could end elsewhere.", "The crystals have begun to react or mix, and the values include that. These atoms have lost at least half of their shortest bonds to their own crystal, and are bonded to the other: 4 Se of ZrSe₃ (from Se to Y)."]}, "run_times": ["structure search with the learned potential PET-MAD and D3 (234 atoms): 429 s on 16 vCPUs (Intel Xeon).", "r²SCAN+rVV10 potentials and edges of a bulk crystal in our DFT code (8 atoms): 10 s on 16 vCPUs (AMD EPYC).", "HSE06 band edges of a bulk crystal in our DFT code (8 atoms): 9 s on 16 vCPUs (AMD EPYC).", "r²SCAN+rVV10 relaxation of a slab in our DFT code (234 atoms): 1,089 s on 60 vCPUs (Intel Xeon).", "r²SCAN+rVV10 single point of a slab in our DFT code, 2 runs (234 atoms): 370 to 598 s each on 60 vCPUs (Intel Xeon).", "r²SCAN+rVV10 relaxation of a slab in our DFT code, 5 runs (90 to 234 atoms): 177 to 2,847 s each on 16 vCPUs (Intel Xeon).", "r²SCAN+rVV10 single point of a slab in our DFT code, 3 runs (90 to 144 atoms): 81 to 292 s each on 16 vCPUs (AMD EPYC, Intel Xeon)."]}